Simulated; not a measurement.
{"series": "Pairs of N on a site of O with a defect on a site of Si in orthorhombic Si2N2O, at the charge 0", "what_changes": "the partner", "about": "These values are gathered from the members' own records, and the series may have further members that aren't given here. A pair of members is compared in the methods that have both. The methods disagree on it if two put it in opposite orders, each by more than any stated margin, and it's otherwise too close to tell if one is within that margin. Signs are counted likewise. A percentage is null where the mean size is within the margin. Agreement between methods doesn't show that they're right.", "quantities": [{"quantity": "the relaxation volume, in Å³", "methods_and_checks": ["Plane-wave PAW DFT, from supercells' stresses, with each method on its own lattice. Against measurements, and as a share of their mean size, HSE06 missed the volumes of 12 dopants in Si, Ge, GaAs and diamond by 20% on average, the pressure shifts of 16 levels in Si, Ge, GaAs and InP by 19%, and the traceless dipoles of 6 defects in Si and diamond by 26%, with every clear sign right. Most of those levels' shifts are largely the band's own. No other host was checked, and so no oxide or nitride."], "members": [{"member": "Al on a site of Si", "HSE06": 10.3, "DD-r²SCAN": 10.3, "r²SCAN": 10.3}, {"member": "B on a site of Si", "HSE06": -5.9, "DD-r²SCAN": -5.3, "r²SCAN": -6.1}], "agreement": {"margin": 0.7, "all methods": {"on_each_member's_sign": {"agree": 2, "disagree": 0}, "on_each_pair's_order": {"agree": 1, "disagree": 0}}, "DD-r²SCAN against HSE06": {"on_each_member's_sign": {"agree": 2, "disagree": 0}, "on_each_pair's_order": {"agree": 1, "disagree": 0}, "mean_difference": 0.3, "mean_absolute_difference_as_percent_of_the_mean_size": 3.7, "mean_absolute_difference_in_changes_between_members_as_percent_of_their_mean_size": 3.7}, "r²SCAN against HSE06": {"on_each_member's_sign": {"agree": 2, "disagree": 0}, "on_each_pair's_order": {"agree": 1, "disagree": 0}, "mean_difference": -0.1, "mean_absolute_difference_as_percent_of_the_mean_size": 1.2, "mean_absolute_difference_in_changes_between_members_as_percent_of_their_mean_size": 1.2}}}]}